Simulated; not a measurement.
{"formula": "Ir5In6", "space_group": "Immm", "property": "orbital make-up of the electronic states", "method": {"name": "r²SCAN, with Löwdin's projections of the states", "program": "our DFT code", "known_error": "In our tests on 61 crystals, our DFT code and VASP agreed within 0.05 eV on a centre and 1 point on a share nine times in ten, but another choice of orbitals often changes a share by 10 to 60% of itself, and typically moves a centre by 0.1 eV, or by 0.3 for an early metal's d and 0.7 for a metal's p."}, "notes": ["Our DFT code projects the states on free atoms' orbitals, made orthogonal by Löwdin's method, and our own script averages over energy, so counts and shares are approximate.", "A shell's centre is the mean energy of the middle 80% of its filled states, over all its element's atoms, and its marks are the means around their 10% and 90% points. Its count includes its share of the bonds, so a formally empty shell has one too.", "Energies are from the Fermi level, and states are counted down to −12 eV, or −17 for In 5s and In 5p. A shell may have gaps between its marks, so its centre is a mean and needn't be a level. Weight in a distant band can pull a mark far out, and the centre too.", "Densities of states are of both spins, and are converged to about 5%, except beside narrow peaks and in dips. Those at the Fermi level are averaged over about 0.1 eV, so beside a steep edge they take in its tail.", "The rest of the states lies in shells that aren't named, such as most elements' outer s, or in no orbital, as between the atoms. Most metals' empty p shells aren't projected on, so their neighbours' counts and shares take in part of that weight.", "These states are calculated without spin–orbit coupling, which would split In 5p and Ir 5d."], "structure": {"cell": {"a": 4.578, "b": 6.254, "c": 13.741}, "sites": [["Ir", "2a", 0, 0, 0], ["Ir", "4i", 0, 0, 0.3288], ["Ir", "4j", 0.5, 0, 0.1624], ["In", "4h", 0, 0.236, 0.5], ["In", "8l", 0, 0.2575, 0.1626]], "relaxed_in": "r²SCAN", "starting_structure": "a guess, made by putting other elements into a known structure and scaling its cell"}, "values": {"filled_shells": {"Ir 5d": {"electrons_per_atom": 8.2, "centre_eV": -2.73, "lower_mark_eV": -5.0, "upper_mark_eV": -1.2}, "In 5s": {"electrons_per_atom": 1.0, "centre_eV": -7.04, "lower_mark_eV": -9.8, "upper_mark_eV": -4.1}, "In 5p": {"electrons_per_atom": 2.1, "centre_eV": -4.45, "lower_mark_eV": -8.4, "upper_mark_eV": -1.4}}, "states_at_the_fermi_level_per_eV_per_atom": 0.33, "mean_states_per_eV_per_atom_in_ranges_from_the_fermi_level": {"−1.5 to 0 eV": 0.49, "−0.3 to 0 eV": 0.34, "0 to 0.3 eV": 0.32, "0 to 1.5 eV": 0.41}, "shares_at_the_fermi_level_percent": {"Ir 5d": 60, "In 5p": 29, "In 5s": 3, "the rest": 8}, "states_at_the_fermi_level_per_eV_per_atom_of_its_element": {"Ir 5d": 0.43, "In 5s": 0.018, "In 5p": 0.18}}, "ground_state": {"method": "r²SCAN", "program": "our DFT code", "energy_above_hull_meV_per_atom": 41, "magnetic_order": "none"}, "notes_on_the_results": {"notes": ["Within 1.5 eV of the Fermi level the density of states, per eV and atom and averaged over about 0.1 eV, is highest (1.44) at the lower end of that range. Within 1.5 eV of the Fermi level it is lowest (0.27) at −0.40 eV."]}, "run_times": {"this_property": ["Our DFT code, r²SCAN single point with density of states (11 atoms, 8×8×8 k-mesh, 15×15×15 k-mesh for the density of states): 54 s on 16 vCPUs (AMD EPYC)."]}}